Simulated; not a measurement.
{"series": "Solutes and the host's own atoms diffusing along the coincidence interface of Ir(111) with Si-terminated 3C-SiC(111)", "what_changes": "the moving element", "about": "These values are gathered from the members' own records, and the series may have further members that aren't given here. A pair of members is compared in the methods that have both. The methods disagree on it if two put it in opposite orders, each by more than any stated margin, and it's otherwise too close to tell if one is within that margin. Signs are counted likewise. A percentage is null where the mean size is within the margin. Agreement between methods doesn't show that they're right.", "quantities": [{"quantity": "activation energy in the easiest direction, in eV", "methods_and_checks": [{"for": ["B", "C", "N", "O", "F", "Mg", "Al", "Si", "P", "S", "Cl", "Ti", "Ni", "Zn", "Mo", "Ru", "Sn", "Ta", "W", "Ir's own atoms", "Th"], "about": "r²SCAN forms and saddles in the DFT code, from a learned potential's search, with the other methods as single points on those structures, scaled to their own lattices. They're at 0 K, with one defect in a small periodic cell. Each activation energy counts from the lowest state in its own cell, so an interface that binds the mover can have a higher one than the crystal and still carry more. H, B, C, N and O were made to travel only as interstitials. Guests weren't tried inside the liner or cap. This sort missed its lab check, of activation energies along wires' interfaces. Differences between liners or caps were off by 0.39 eV, or 128% of their measured size. Real liners and caps are often amorphous, and ours are crystals."}, {"for": ["Mn", "Co"], "about": "r²SCAN forms and saddles in the DFT code, from a learned potential's search, with the other methods as single points on those structures, scaled to their own lattices. They're at 0 K, with one defect in a small periodic cell. Each activation energy counts from the lowest state in its own cell, so an interface that binds the mover can have a higher one than the crystal and still carry more. H, B, C, N and O were made to travel only as interstitials. Guests weren't tried inside the liner or cap. This sort missed its lab check, of activation energies along wires' interfaces. Differences between liners or caps were off by 0.39 eV, or 128% of their measured size. Real liners and caps are often amorphous, and ours are crystals."}], "members": [{"member": "B", "r²SCAN": 2.16, "PBEsol": 2.47, "RPBE": 1.99}, {"member": "C", "r²SCAN": 1.32, "PBEsol": 1.42, "RPBE": 1.22}, {"member": "N", "r²SCAN": 2.0, "PBEsol": 1.77, "RPBE": 1.79}, {"member": "O", "r²SCAN": 1.91, "PBEsol": 1.69, "RPBE": 1.82}, {"member": "F", "r²SCAN": 2.3, "PBEsol": 2.01, "RPBE": 2.22}, {"member": "Mg", "r²SCAN": 4.38, "PBEsol": 4.52, "RPBE": 4.06}, {"member": "Al", "r²SCAN": 3.94, "PBEsol": 4.34, "RPBE": 3.68}, {"member": "Si", "r²SCAN": 3.19, "PBEsol": 3.55, "RPBE": 2.99}, {"member": "P", "r²SCAN": 2.93, "PBEsol": 3.06, "RPBE": 2.75}, {"member": "S", "r²SCAN": 2.48, "PBEsol": 3.08, "RPBE": 2.41}, {"member": "Cl", "r²SCAN": 3.67, "PBEsol": 3.89, "RPBE": 3.45}, {"member": "Ti", "r²SCAN": 4.09, "PBEsol": 4.36, "RPBE": 3.81}, {"member": "Mn", "r²SCAN": 4.17, "PBEsol": 4.04, "RPBE": 3.81}, {"member": "Co", "r²SCAN": 3.62, "PBEsol": 3.34, "RPBE": 3.2}, {"member": "Ni", "note": "For Ni as an interstitial, or on a site beside an interstitial Ir atom, at the interface: it probably lies lower just beyond the searched zone, so it may not stay at the interface.", "r²SCAN": 3.36, "PBEsol": 3.32, "RPBE": 3.14}, {"member": "Zn", "r²SCAN": 3.95, "PBEsol": 4.22, "RPBE": 3.66}, {"member": "Mo", "r²SCAN": 4.18, "PBEsol": 4.54, "RPBE": 3.96}, {"member": "Ru", "r²SCAN": 4.19, "PBEsol": 4.45, "RPBE": 3.94}, {"member": "Sn", "r²SCAN": 4.14, "PBEsol": 4.65, "RPBE": 3.9}, {"member": "Ta", "r²SCAN": 4.01, "PBEsol": 4.46, "RPBE": 3.76}, {"member": "W", "r²SCAN": 4.38, "PBEsol": 4.72, "RPBE": 4.14}, {"member": "Ir's own atoms", "r²SCAN": 3.79, "PBEsol": 3.97, "RPBE": 3.55}, {"member": "Th", "r²SCAN": 3.62, "PBEsol": 4.25, "RPBE": 3.51}], "agreement": {"margin": 0.05, "PBEsol against r²SCAN": {"on_each_member's_sign": {"agree": 23, "disagree": 0}, "on_each_pair's_order": {"agree": 224, "disagree": 11, "too_close_to_tell": 18}, "mean_difference": 0.189, "mean_absolute_difference_as_percent_of_the_mean_size": 8.6, "mean_absolute_difference_in_changes_between_members_as_percent_of_their_mean_size": 31.0}, "RPBE against r²SCAN": {"on_each_member's_sign": {"agree": 23, "disagree": 0}, "on_each_pair's_order": {"agree": 236, "disagree": 0, "too_close_to_tell": 17}, "mean_difference": -0.218, "mean_absolute_difference_as_percent_of_the_mean_size": 6.5, "mean_absolute_difference_in_changes_between_members_as_percent_of_their_mean_size": 9.8}}}, {"quantity": "segregation energy of the lowest state, in eV (negative where it's bound)", "methods_and_checks": [{"for": ["B", "C", "N", "O", "F", "Mg", "Al", "Si", "P", "S", "Cl", "Ti", "Ni", "Zn", "Mo", "Ru", "Sn", "Ta", "W", "Th"], "about": "r²SCAN forms and saddles in the DFT code, from a learned potential's search, with the other methods as single points on those structures, scaled to their own lattices. They're at 0 K, with one defect in a small periodic cell. Each activation energy counts from the lowest state in its own cell, so an interface that binds the mover can have a higher one than the crystal and still carry more. H, B, C, N and O were made to travel only as interstitials. Guests weren't tried inside the liner or cap. This sort missed its lab check, of activation energies along wires' interfaces. Differences between liners or caps were off by 0.39 eV, or 128% of their measured size. Real liners and caps are often amorphous, and ours are crystals."}, {"for": ["Mn", "Co"], "about": "r²SCAN forms and saddles in the DFT code, from a learned potential's search, with the other methods as single points on those structures, scaled to their own lattices. They're at 0 K, with one defect in a small periodic cell. Each activation energy counts from the lowest state in its own cell, so an interface that binds the mover can have a higher one than the crystal and still carry more. H, B, C, N and O were made to travel only as interstitials. Guests weren't tried inside the liner or cap. This sort missed its lab check, of activation energies along wires' interfaces. Differences between liners or caps were off by 0.39 eV, or 128% of their measured size. Real liners and caps are often amorphous, and ours are crystals."}], "members": [{"member": "B", "r²SCAN": -1.2, "PBEsol": -1.28, "RPBE": -1.05}, {"member": "C", "r²SCAN": -0.9, "PBEsol": -0.71, "RPBE": -0.76}, {"member": "N", "r²SCAN": -1.78, "PBEsol": -1.74, "RPBE": -1.68}, {"member": "O", "r²SCAN": -2.44, "PBEsol": -2.57, "RPBE": -2.37}, {"member": "F", "r²SCAN": -2.62, "PBEsol": -2.38, "RPBE": -2.48}, {"member": "Mg", "r²SCAN": -0.62, "PBEsol": -0.64, "RPBE": -0.58}, {"member": "Al", "r²SCAN": -0.3, "PBEsol": -0.29, "RPBE": -0.28}, {"member": "Si", "r²SCAN": -0.68, "PBEsol": -0.48, "RPBE": -0.62}, {"member": "P", "r²SCAN": -1.48, "PBEsol": -1.15, "RPBE": -1.28}, {"member": "S", "r²SCAN": -1.23, "PBEsol": -1.03, "RPBE": -1.08}, {"member": "Cl", "r²SCAN": -2.38, "PBEsol": -1.98, "RPBE": -2.25}, {"member": "Ti", "r²SCAN": -0.19, "PBEsol": -0.24, "RPBE": -0.18}, {"member": "Mn", "r²SCAN": -0.38, "PBEsol": -0.14, "RPBE": -0.24}, {"member": "Co", "r²SCAN": -0.24, "PBEsol": -0.13, "RPBE": -0.17}, {"member": "Ni", "note": "For Ni as an interstitial, or on a site beside an interstitial Ir atom, at the interface: it probably lies lower just beyond the searched zone, so it may not stay at the interface.", "r²SCAN": -0.31, "PBEsol": -0.28, "RPBE": -0.3}, {"member": "Zn", "r²SCAN": -0.5, "PBEsol": -0.48, "RPBE": -0.48}, {"member": "Mo", "r²SCAN": -0.04, "PBEsol": -0.06, "RPBE": -0.05}, {"member": "Ru", "note": "For Ru in place of Ir, with one Ir vacancy, in the perfect crystal: the final single point at its highest point in any direction is magnetic, which lowers it by 0.11 eV in r²SCAN, and it wasn't relaxed in that state.", "r²SCAN": 0.0, "PBEsol": 0.0, "RPBE": 0.0}, {"member": "Sn", "r²SCAN": -0.72, "PBEsol": -0.72, "RPBE": -0.7}, {"member": "Ta", "r²SCAN": -0.18, "PBEsol": -0.27, "RPBE": -0.15}, {"member": "W", "r²SCAN": -0.05, "PBEsol": -0.07, "RPBE": -0.06}, {"member": "Th", "r²SCAN": -1.76, "PBEsol": -1.79, "RPBE": -1.65}], "agreement": {"margin": 0.05, "PBEsol against r²SCAN": {"on_each_member's_sign": {"agree": 19, "disagree": 0, "too_close_to_tell": 3}, "on_each_pair's_order": {"agree": 207, "disagree": 8, "too_close_to_tell": 16}, "mean_difference": 0.0714, "mean_absolute_difference_as_percent_of_the_mean_size": 12.2, "mean_absolute_difference_in_changes_between_members_as_percent_of_their_mean_size": 17.3}, "RPBE against r²SCAN": {"on_each_member's_sign": {"agree": 19, "disagree": 0, "too_close_to_tell": 3}, "on_each_pair's_order": {"agree": 218, "disagree": 1, "too_close_to_tell": 12}, "mean_difference": 0.0723, "mean_absolute_difference_as_percent_of_the_mean_size": 8.1, "mean_absolute_difference_in_changes_between_members_as_percent_of_their_mean_size": 7.9}}}, {"quantity": "activation energy in the easiest direction less the perfect crystal's, in eV", "methods_and_checks": [{"for": ["B", "C", "N", "O", "F", "Mg", "Al", "Si", "P", "S", "Cl", "Ti", "Ni", "Zn", "Mo", "Ru", "Sn", "Ta", "W", "Ir's own atoms", "Th"], "about": "r²SCAN forms and saddles in the DFT code, from a learned potential's search, with the other methods as single points on those structures, scaled to their own lattices. They're at 0 K, with one defect in a small periodic cell. Each activation energy counts from the lowest state in its own cell, so an interface that binds the mover can have a higher one than the crystal and still carry more. H, B, C, N and O were made to travel only as interstitials. Guests weren't tried inside the liner or cap. This sort missed its lab check, of activation energies along wires' interfaces. Differences between liners or caps were off by 0.39 eV, or 128% of their measured size. Real liners and caps are often amorphous, and ours are crystals."}, {"for": ["Mn", "Co"], "about": "r²SCAN forms and saddles in the DFT code, from a learned potential's search, with the other methods as single points on those structures, scaled to their own lattices. They're at 0 K, with one defect in a small periodic cell. Each activation energy counts from the lowest state in its own cell, so an interface that binds the mover can have a higher one than the crystal and still carry more. H, B, C, N and O were made to travel only as interstitials. Guests weren't tried inside the liner or cap. This sort missed its lab check, of activation energies along wires' interfaces. Differences between liners or caps were off by 0.39 eV, or 128% of their measured size. Real liners and caps are often amorphous, and ours are crystals."}], "members": [{"member": "B", "r²SCAN": -0.24, "PBEsol": -0.03, "RPBE": -0.27}, {"member": "C", "r²SCAN": -0.23, "PBEsol": -0.32, "RPBE": -0.26}, {"member": "N", "r²SCAN": -0.26, "PBEsol": -0.34, "RPBE": -0.22}, {"member": "O", "r²SCAN": -0.95, "PBEsol": -0.96, "RPBE": -0.81}, {"member": "F", "r²SCAN": -0.63, "PBEsol": -1.27, "RPBE": -0.59}, {"member": "Mg", "r²SCAN": 0.12, "PBEsol": -0.07, "RPBE": 0.09}, {"member": "Al", "r²SCAN": -0.16, "PBEsol": -0.1, "RPBE": -0.17}, {"member": "Si", "r²SCAN": -0.03, "PBEsol": -0.06, "RPBE": 0.0}, {"member": "P", "r²SCAN": 0.8, "PBEsol": 0.48, "RPBE": 0.69}, {"member": "S", "r²SCAN": -0.23, "PBEsol": 0.06, "RPBE": -0.21}, {"member": "Cl", "r²SCAN": 0.48, "PBEsol": 0.42, "RPBE": 0.47}, {"member": "Ti", "r²SCAN": -0.34, "PBEsol": -0.44, "RPBE": -0.34}, {"member": "Mn", "r²SCAN": -0.11, "PBEsol": -0.5, "RPBE": -0.18}, {"member": "Co", "r²SCAN": -0.45, "PBEsol": -1.02, "RPBE": -0.61}, {"member": "Ni", "note": "For Ni as an interstitial, or on a site beside an interstitial Ir atom, at the interface: it probably lies lower just beyond the searched zone, so it may not stay at the interface.", "r²SCAN": -0.62, "PBEsol": -1.01, "RPBE": -0.63}, {"member": "Zn", "r²SCAN": -0.16, "PBEsol": -0.22, "RPBE": -0.21}, {"member": "Mo", "r²SCAN": -0.45, "PBEsol": -0.42, "RPBE": -0.42}, {"member": "Ru", "note": "For Ru in place of Ir, with one Ir vacancy, in the perfect crystal: the final single point at its highest point in any direction is magnetic, which lowers it by 0.11 eV in r²SCAN, and it wasn't relaxed in that state.", "r²SCAN": -0.23, "PBEsol": -0.45, "RPBE": -0.32}, {"member": "Sn", "r²SCAN": 0.26, "PBEsol": 0.44, "RPBE": 0.28}, {"member": "Ta", "r²SCAN": -0.36, "PBEsol": -0.27, "RPBE": -0.35}, {"member": "W", "r²SCAN": -0.48, "PBEsol": -0.44, "RPBE": -0.44}, {"member": "Ir's own atoms", "r²SCAN": -0.54, "PBEsol": -0.73, "RPBE": -0.52}, {"member": "Th", "r²SCAN": 0.62, "PBEsol": 0.87, "RPBE": 0.65}], "agreement": {"margin": 0.05, "PBEsol against r²SCAN": {"on_each_member's_sign": {"agree": 19, "disagree": 2, "too_close_to_tell": 2}, "on_each_pair's_order": {"agree": 198, "disagree": 20, "too_close_to_tell": 35}, "mean_difference": -0.0952, "mean_absolute_difference_as_percent_of_the_mean_size": 51.3, "mean_absolute_difference_in_changes_between_members_as_percent_of_their_mean_size": 61.1}, "RPBE against r²SCAN": {"on_each_member's_sign": {"agree": 22, "disagree": 0, "too_close_to_tell": 1}, "on_each_pair's_order": {"agree": 222, "disagree": 1, "too_close_to_tell": 30}, "mean_difference": -0.00783, "mean_absolute_difference_as_percent_of_the_mean_size": 11.7, "mean_absolute_difference_in_changes_between_members_as_percent_of_their_mean_size": 14.6}}}, {"quantity": "activation energy of that mover's dilute flux in the easiest direction less the perfect crystal's, in eV (with the segregation energy counted)", "methods_and_checks": [{"for": ["B", "C", "N", "O", "F", "Mg", "Al", "Si", "P", "S", "Cl", "Ti", "Ni", "Zn", "Mo", "Ru", "Sn", "Ta", "W", "Th"], "about": "r²SCAN forms and saddles in the DFT code, from a learned potential's search, with the other methods as single points on those structures, scaled to their own lattices. They're at 0 K, with one defect in a small periodic cell. Each activation energy counts from the lowest state in its own cell, so an interface that binds the mover can have a higher one than the crystal and still carry more. H, B, C, N and O were made to travel only as interstitials. Guests weren't tried inside the liner or cap. This sort missed its lab check, of activation energies along wires' interfaces. Differences between liners or caps were off by 0.39 eV, or 128% of their measured size. Real liners and caps are often amorphous, and ours are crystals."}, {"for": ["Mn", "Co"], "about": "r²SCAN forms and saddles in the DFT code, from a learned potential's search, with the other methods as single points on those structures, scaled to their own lattices. They're at 0 K, with one defect in a small periodic cell. Each activation energy counts from the lowest state in its own cell, so an interface that binds the mover can have a higher one than the crystal and still carry more. H, B, C, N and O were made to travel only as interstitials. Guests weren't tried inside the liner or cap. This sort missed its lab check, of activation energies along wires' interfaces. Differences between liners or caps were off by 0.39 eV, or 128% of their measured size. Real liners and caps are often amorphous, and ours are crystals."}], "members": [{"member": "B", "r²SCAN": -1.44, "PBEsol": -1.31, "RPBE": -1.32}, {"member": "C", "r²SCAN": -1.13, "PBEsol": -1.02, "RPBE": -1.02}, {"member": "N", "r²SCAN": -2.05, "PBEsol": -2.08, "RPBE": -1.9}, {"member": "O", "r²SCAN": -3.39, "PBEsol": -3.53, "RPBE": -3.19}, {"member": "F", "r²SCAN": -3.25, "PBEsol": -3.65, "RPBE": -3.07}, {"member": "Mg", "r²SCAN": -0.5, "PBEsol": -0.71, "RPBE": -0.49}, {"member": "Al", "r²SCAN": -0.46, "PBEsol": -0.39, "RPBE": -0.45}, {"member": "Si", "r²SCAN": -0.71, "PBEsol": -0.54, "RPBE": -0.62}, {"member": "P", "r²SCAN": -0.68, "PBEsol": -0.67, "RPBE": -0.59}, {"member": "S", "r²SCAN": -1.46, "PBEsol": -0.96, "RPBE": -1.29}, {"member": "Cl", "r²SCAN": -1.89, "PBEsol": -1.57, "RPBE": -1.78}, {"member": "Ti", "r²SCAN": -0.53, "PBEsol": -0.68, "RPBE": -0.52}, {"member": "Mn", "r²SCAN": -0.49, "PBEsol": -0.64, "RPBE": -0.41}, {"member": "Co", "r²SCAN": -0.69, "PBEsol": -1.15, "RPBE": -0.78}, {"member": "Ni", "note": "For Ni as an interstitial, or on a site beside an interstitial Ir atom, at the interface: it probably lies lower just beyond the searched zone, so it may not stay at the interface.", "r²SCAN": -0.93, "PBEsol": -1.29, "RPBE": -0.92}, {"member": "Zn", "r²SCAN": -0.66, "PBEsol": -0.69, "RPBE": -0.69}, {"member": "Mo", "r²SCAN": -0.49, "PBEsol": -0.47, "RPBE": -0.47}, {"member": "Ru", "note": "For Ru in place of Ir, with one Ir vacancy, in the perfect crystal: the final single point at its highest point in any direction is magnetic, which lowers it by 0.11 eV in r²SCAN, and it wasn't relaxed in that state.", "r²SCAN": -0.23, "PBEsol": -0.45, "RPBE": -0.32}, {"member": "Sn", "r²SCAN": -0.47, "PBEsol": -0.28, "RPBE": -0.42}, {"member": "Ta", "r²SCAN": -0.54, "PBEsol": -0.55, "RPBE": -0.5}, {"member": "W", "r²SCAN": -0.54, "PBEsol": -0.51, "RPBE": -0.5}, {"member": "Th", "r²SCAN": -1.13, "PBEsol": -0.92, "RPBE": -1.0}], "agreement": {"margin": 0.05, "PBEsol against r²SCAN": {"on_each_member's_sign": {"agree": 22, "disagree": 0}, "on_each_pair's_order": {"agree": 177, "disagree": 13, "too_close_to_tell": 41}, "mean_difference": -0.0182, "mean_absolute_difference_as_percent_of_the_mean_size": 16.6, "mean_absolute_difference_in_changes_between_members_as_percent_of_their_mean_size": 30.7}, "RPBE against r²SCAN": {"on_each_member's_sign": {"agree": 22, "disagree": 0}, "on_each_pair's_order": {"agree": 199, "disagree": 0, "too_close_to_tell": 32}, "mean_difference": 0.0641, "mean_absolute_difference_as_percent_of_the_mean_size": 7.7, "mean_absolute_difference_in_changes_between_members_as_percent_of_their_mean_size": 10.6}}}]}